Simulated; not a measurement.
{"material": "amorphous Ge₂₁Sb₁₈Se₆₁", "family": "chalcogenide glasses", "design": {"Ge": 21, "As": 0, "Sb": 18, "Si": 0, "Ga": 0, "chalcogens": {"Se": 100}}, "nominal_atomic_percent": {"Ge": 21, "Sb": 18, "Se": 61.0}, "method": "One small cell of this glass, which a learned potential quenched from the melt. r²SCAN-D3 in the DFT code relaxed the atoms without spin, in a cell whose volume the potential had set, and HSE06 was run on the result. A gap lies between a cell's highest filled and lowest empty levels at Γ. The gap without tail states leaves about four orbitals per hundred atoms out of each band. The formation energy is from the elements' crystals, with no correction. The quench is many orders of magnitude faster than any real melt's, and the glass has no hydrogen or pores, so a deposited film may be denser or lighter. This composition may crystallise or unmix when it is really melted. In tests r²SCAN-D3 lowered the potential's resting cells by 20 to 75 meV/atom, so the potential's structures are approximate.", "check_against_measurements": "None of these values has been checked against measurements.", "atoms_in_the_cell": {"Ge": 17, "Sb": 14, "Se": 49}, "shows_crystalline_order": false, "formation_energy_ev_per_atom": -0.19, "r2scan_gap_ev": 0.952, "r2scan_gap_without_tail_states_ev": 1.665, "hse06_gap_ev": 1.329, "hse06_gap_without_tail_states_ev": 2.121, "relaxation": {"converged": true, "steps": 29, "energy_change_ev": -3.006, "largest_force_left_ev_per_angstrom": 0.036}, "structure_from_the_learned_potential": {"cubic_cell_side_angstrom": 13.489, "positions_angstrom": {"Ge": [[6.12, 7.895, 4.919], [3.888, 4.527, 11.552], [4.307, 11.295, 4.458], [1.481, 2.013, 10.389], [9.837, 6.173, 11.875], [12.561, 0.311, 10.829], [1.423, 9.411, 5.462], [12.691, 7.886, 13.466], [11.246, 4.88, 9.064], [0.292, 6.367, 6.251], [4.188, 10.578, 12.087], [12.139, 8.75, 7.172], [11.312, 1.036, 2.705], [0.287, 5.027, 12.647], [4.579, 12.639, 0.902], [2.283, 9.505, 1.753], [1.967, 12.01, 9.516]], "Sb": [[8.599, 9.319, 7.957], [2.694, 0.85, 6.637], [9.235, 4.026, 2.165], [9.533, 0.286, 8.736], [4.286, 5.225, 6.657], [11.468, 11.679, 0.606], [8.605, 12.826, 3.38], [1.625, 3.68, 4.179], [6.109, 11.96, 8.291], [10.494, 3.004, 5.596], [6.773, 4.227, 9.655], [7.896, 7.906, 2.028], [6.705, 7.761, 11.55], [5.441, 3.172, 0.806]], "Se": [[5.645, 6.85, 2.85], [3.525, 4.939, 0.346], [10.257, 0.375, 11.266], [0.799, 7.963, 7.988], [1.326, 7.178, 4.282], [6.698, 6.268, 6.529], [11.38, 6.616, 6.313], [4.214, 3.816, 4.454], [7.495, 10.48, 10.017], [7.058, 0.652, 9.326], [1.288, 1.118, 4.468], [2.51, 11.542, 0.082], [2.044, 11.251, 3.637], [4.891, 13.367, 5.52], [7.718, 5.668, 12.916], [8.098, 11.562, 6.63], [3.822, 1.276, 1.597], [3.27, 0.446, 10.115], [10.974, 9.924, 8.827], [13.416, 11.578, 10.717], [9.39, 0.72, 1.293], [5.233, 3.145, 7.872], [11.796, 3.342, 2.767], [13.085, 13.21, 1.949], [5.829, 12.293, 12.406], [10.685, 0.35, 4.961], [11.335, 4.315, 11.69], [8.0, 9.173, 4.334], [4.988, 6.239, 10.164], [10.099, 10.837, 2.646], [3.383, 10.098, 9.903], [13.188, 1.538, 8.876], [0.573, 7.342, 11.66], [10.468, 8.315, 12.748], [5.718, 11.22, 2.513], [5.445, 2.695, 11.619], [12.914, 5.955, 1.282], [2.084, 4.264, 10.012], [9.676, 6.39, 3.109], [9.55, 2.953, 8.192], [4.528, 9.401, 5.946], [4.792, 8.535, 13.141], [13.214, 9.68, 1.445], [0.392, 1.513, 12.431], [12.506, 10.114, 5.322], [1.503, 12.068, 7.194], [9.329, 6.425, 9.545], [0.93, 4.148, 6.702], [8.209, 3.134, 4.404]]}}, "structure_relaxed_by_dft": {"cubic_cell_side_angstrom": 13.489, "positions_angstrom": {"Ge": [[6.158, 7.789, 4.738], [3.938, 5.1, 12.001], [4.195, 11.051, 4.33], [1.76, 2.318, 10.411], [9.883, 6.239, 11.804], [12.849, 0.588, 10.952], [1.123, 9.341, 5.71], [12.802, 7.78, 13.416], [11.418, 4.887, 9.12], [13.175, 6.329, 6.158], [4.251, 10.461, 11.946], [11.467, 9.252, 7.085], [11.207, 1.0, 2.629], [0.351, 5.09, 12.36], [4.525, 12.4, 0.917], [2.163, 9.422, 1.716], [2.047, 12.27, 9.514]], "Sb": [[8.855, 9.423, 8.008], [2.745, 0.843, 6.463], [9.177, 4.015, 2.342], [9.908, 0.247, 8.813], [4.411, 5.088, 6.895], [11.502, 11.532, 0.485], [8.627, 12.578, 3.375], [1.623, 3.81, 4.238], [6.224, 12.156, 8.357], [10.764, 3.281, 5.799], [6.932, 4.04, 10.044], [7.975, 7.875, 1.898], [6.871, 7.814, 11.439], [5.166, 3.049, 1.135]], "Se": [[5.756, 6.673, 2.684], [3.031, 4.36, 0.997], [10.539, 0.565, 11.341], [13.33, 7.85, 7.978], [0.753, 7.197, 4.278], [6.713, 6.242, 6.402], [10.812, 5.883, 6.1], [4.181, 3.569, 4.773], [7.115, 10.374, 10.03], [7.507, 0.563, 9.693], [1.113, 1.24, 4.503], [2.532, 11.327, 13.472], [1.924, 11.09, 3.595], [4.781, 13.149, 5.266], [7.778, 5.699, 12.897], [8.101, 11.639, 6.669], [3.625, 0.986, 1.519], [3.436, 0.617, 10.108], [10.854, 10.553, 9.168], [0.106, 11.81, 10.808], [9.261, 0.625, 1.309], [5.658, 3.087, 7.984], [11.72, 3.297, 2.604], [12.998, 13.309, 1.642], [5.886, 12.127, 12.467], [10.651, 0.075, 4.734], [11.269, 4.352, 11.761], [8.081, 9.036, 4.291], [5.565, 6.265, 9.816], [9.94, 10.598, 2.329], [3.389, 10.312, 9.742], [13.37, 1.851, 8.997], [0.678, 7.518, 11.569], [10.568, 8.316, 12.738], [5.6, 10.865, 2.411], [5.207, 2.888, 11.894], [13.229, 5.889, 1.175], [2.459, 4.486, 9.997], [10.01, 6.425, 2.581], [9.766, 3.023, 8.288], [4.49, 9.16, 5.77], [4.725, 8.318, 12.832], [13.099, 9.577, 1.51], [0.704, 1.795, 12.501], [12.459, 10.489, 5.335], [1.344, 12.272, 7.254], [9.479, 6.499, 9.479], [0.738, 4.262, 6.671], [8.401, 3.341, 4.729]]}}, "run_times": ["a learned potential's quench at 0.5 K/ps in LAMMPS, 4 melts to a run, 4 runs (400 atoms): 5,082 to 5,350 s each on 4 vCPUs (AMD EPYC).", "a learned potential's quench of 6 small cells in LAMMPS (80 atoms): 218 s on 4 vCPUs (AMD EPYC).", "r²SCAN-D3 relaxation, 6 runs (77 to 80 atoms): 110 to 414 s each on 16 vCPUs (AMD EPYC, Intel Xeon).", "r²SCAN-D3 single point, 6 runs (77 to 80 atoms): 9 to 35 s each on 16 vCPUs (AMD EPYC, Intel Xeon).", "HSE06 single point, 6 runs (77 to 80 atoms): 26 to 93 s each on 16 vCPUs (AMD EPYC, Intel Xeon)."]}